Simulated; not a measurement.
{"formula": "Ta3CuAl2C", "space_group": "Fd-3m", "property": "orbital make-up of the electronic states", "method": {"name": "r²SCAN, with Löwdin's projections of the states", "program": "our DFT code", "known_error": "In our tests on 61 crystals, our DFT code and VASP agreed within 0.05 eV on a centre and 1 point on a share nine times in ten, but another choice of orbitals often changes a share by 10 to 60% of itself, and typically moves a centre by 0.1 eV, or by 0.3 for an early metal's d and 0.7 for a metal's p."}, "notes": ["Our DFT code projects the states on free atoms' orbitals, made orthogonal by Löwdin's method, and our own script averages over energy, so counts and shares are approximate.", "A shell's centre is the mean energy of the middle 80% of its filled states, over all its element's atoms, and its marks are the means around their 10% and 90% points. Its count includes its share of the bonds, so a formally empty shell has one too.", "Energies are from the Fermi level, and states are counted down to −12 eV, or −17 for Ta 5d, Al 3p and C 2p. A shell may have gaps between its marks, so its centre is a mean and needn't be a level. Weight in a distant band can pull a mark far out, and the centre too.", "Densities of states are of both spins, and are converged to about 5%, except beside narrow peaks and in dips. Those at the Fermi level are averaged over about 0.1 eV, so beside a steep edge they take in its tail.", "The rest of the states lies in shells that aren't named, such as most elements' outer s, or in no orbital, as between the atoms. Most metals' empty p shells aren't projected on, so their neighbours' counts and shares take in part of that weight.", "These states are calculated without spin–orbit coupling, which would split Ta 5d."], "values": {"filled_shells": {"Ta 5d": {"electrons_per_atom": 4.0, "centre_eV": -3.05, "lower_mark_eV": -7.1, "upper_mark_eV": -0.7}, "Cu 3d": {"electrons_per_atom": 9.7, "centre_eV": -4.1, "lower_mark_eV": -4.9, "upper_mark_eV": -3.0}, "Al 3p": {"electrons_per_atom": 2.5, "centre_eV": -3.81, "lower_mark_eV": -7.8, "upper_mark_eV": -1.2}, "C 2p": {"electrons_per_atom": 3.3, "centre_eV": -4.92, "lower_mark_eV": -6.9, "upper_mark_eV": -3.0}}, "states_at_the_fermi_level_per_eV_per_atom": 0.33, "mean_states_per_eV_per_atom_in_ranges_from_the_fermi_level": {"−1.5 to 0 eV": 0.44, "−0.3 to 0 eV": 0.25, "0 to 0.3 eV": 0.3, "0 to 1.5 eV": 0.45}, "shares_at_the_fermi_level_percent": {"Ta 5d": 69, "Al 3p": 14, "Cu 3d": 6, "C 2p": 4, "the rest": 6}, "states_at_the_fermi_level_per_eV_per_atom_of_its_element": {"Ta 5d": 0.53, "Cu 3d": 0.15, "Al 3p": 0.16, "C 2p": 0.1}}, "structure": {"origin_choice": 2, "cell": {"a": 11.651}, "sites": [["Ta", "48f", 0.4416, 0.125, 0.125], ["Cu", "16c", 0, 0, 0], ["Al", "32e", 0.2082, 0.2082, 0.2082], ["C", "16d", 0.5, 0.5, 0.5]], "relaxed_in": "r²SCAN", "starting_structure": "a guess, made by putting other elements into another crystal's structure, and relaxing or resizing it with learned potentials"}, "ground_state": {"method": "r²SCAN", "program": "our DFT code", "energy_above_hull_meV_per_atom": 0, "magnetic_order": "none"}, "notes_on_the_results": {"notes": ["Within 1.5 eV of the Fermi level the density of states, per eV and atom and averaged over about 0.1 eV, is highest (0.95) at −1.45 eV. It stays above half of that from −1.58 to −1.27 eV, which reaches beyond those 1.5 eV. Within 1.5 eV of the Fermi level it is lowest (0.22) at −0.70 eV."]}, "run_times": {"this_property": ["Our DFT code, r²SCAN single point with density of states (28 atoms, 6×6×6 k-mesh, 10×10×10 k-mesh for the density of states): 40 s on 16 vCPUs (AMD EPYC)."]}}